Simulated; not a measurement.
{"material": "Cmcm TlI(001) on Cmce P(010)", "family": "junctions of semiconductors and insulators", "design": {"substrate": "P", "film": "TlI", "fit": 1}, "method": "One abrupt interface between two stoichiometric slabs in vacuum, at 0 K, with the film strained to the substrate. Indices are on the axes of each space group's standard setting. Each crystal was relaxed beforehand in r²SCAN+rVV10 in VASP. The learned potential PET-MAD ranked its faces and endings, and with D3 chose the arrangement, and but for magnetic metals and some other magnets set the film's thinning and inner displacements and each slab's far face, which DFT holds as they are. r²SCAN+rVV10 in our DFT code (PAW, 480 eV, dipole correction) relaxed up to 6 Å on each side of the interface, and the same atoms of each slab alone, for up to three pairs of endings. The values are those of the pair with the highest work of separation less the cost of its two cuts, which is the potential's less what the bare slabs gain in DFT. Band edges are those of the unstrained bulk crystals in HSE06, plus any spin–orbit shift, lined up by the atoms' potentials in each slab's middle, and followed to the interface along any field there. The spin–orbit shifts of TlI are HSE06's own, on that build. They're how far the whole zone's edges move, against the mean potential, when the coupling is turned on.", "check_against_measurements": {"summary": "The valence offsets were compared with published measurements on 103 pairs, whatever face was measured, and the conduction offsets on 40, many of them derived from measured gaps. They were 0.91 and 0.93 eV off (root mean square). Half of the valence offsets were within 0.38 eV, but 19 missed by over 1 eV, and the worst by 3.9 eV. Sorted afterwards, those with a face that is said to be made neutral by a partly filled plane, or with a warning of a field, did no better than predicting no change, and those with a gap of over 6 eV were about 1.2 eV off. The work and the dipole are unchecked. About a fifth of the library was added after this comparison: most of its magnets, ordered alloys and semimetals, every crystal of over 24 atoms, and those with Pr, Nd or a noble gas.", "properties": {"valence offset": {"bar": "missed, with a mean error in a change of 0.92 eV, against a bar of 0.35 and 1.76 for predicting no change", "least_change_taken_as_resolved": "0.95 eV"}, "conduction offset": {"bar": "missed, with a mean error in a change of 0.70 eV, against a bar of 0.35 and 1.42 for predicting no change", "least_change_taken_as_resolved": "0.95 eV"}}}, "known_limit": "Our DFT code often warns that a k-mesh, which is shifted off Γ, lacks the crystal's symmetry. For 107 bulk crystals with that warning, the HSE06 gaps were within 0.1 eV of VASP's. Its effect on the slabs is untested.", "warnings": ["Nothing tests how far the two crystals would react in time, or whether this interface could be grown. Other faces, endings or oxygen contents can give very different values."], "caution": "Some of these results are doubtful; see the notes after them.", "substrate": {"formula": "P", "space_group": "Cmce", "lattice_lengths_A": [3.287, 10.659, 4.484], "face": "(010)", "cells_in_the_ending": 1, "outer_planes_before_relaxing": "P₂, P₂ at 2.1 Å", "hse06_gap_eV": 0.39, "r2scan_rvv10_gap_without_spin_orbit_coupling_eV": 0.01, "spin_orbit_coupling_included": false, "bare_ionisation_energy_eV": 4.67, "bare_electron_affinity_eV": 4.27}, "film": {"formula": "TlI", "space_group": "Cmcm", "lattice_lengths_A": [4.593, 12.852, 5.215], "face": "(001)", "cells_in_the_ending": 1, "outer_planes_before_relaxing": "TlI, TlI at 2.6 Å", "on_the_relaxed_bare_face": "each element's outermost atom lies at a depth of 0.0 Å for I and 0.1 Å for Tl", "note": "The lattice lengths are the unstrained crystal's, and the bare levels the strained film's.", "hse06_gap_eV": 2.14, "r2scan_rvv10_gap_without_spin_orbit_coupling_eV": 2.4, "spin_orbit_coupling_included": true, "bare_ionisation_energy_eV": 5.63, "bare_electron_affinity_eV": 3.49}, "fit": "2 cells of TlI(001) on 4 of P(010), with [100] along [001], in 59.0 Å² and 108 atoms; the film is strained by +2.3% and −2.4% in the plane and +0.6% along its normal", "values": {"valence_offset_eV": -0.94, "conduction_offset_eV": 0.81, "work_of_separation_J_per_m2": 0.31, "shortest_distance_across_A": 3.52, "interface_dipole_eV": 0.03, "alignment": "straddling (type I), with the lower conduction edge in P and the higher valence edge in P"}, "standard_errors": {}, "definitions": {"valence_offset_eV": "The film's valence edge less the substrate's.", "conduction_offset_eV": "The film's conduction edge less the substrate's.", "work_of_separation_J_per_m2": "The energy to part the interface into two relaxed slabs, with the film still strained.", "shortest_distance_across_A": "The shortest distance between an atom of the substrate and one of the film.", "interface_dipole_eV": "How far joining raises the film's levels against the substrate's, from where a common vacuum level puts them."}, "search": ["the learned potential PET-MAD, with D3's dispersion, relaxed 32 placings, and has a work of separation of 0.30 J/m² for this one", "P ends, before relaxing and in one cell of its face, in P₂, P₂ at 2.1 Å", "TlI ends, before relaxing and in one cell of its face, in TlI, TlI at 2.6 Å"], "other_endings": [], "bonding": "shortest distance across 3.52 Å (Tl–P, the film's atom first); contacts within 1.17 times their covalent radii and 0.7 Å of both atoms' shortest: none", "structure": {"cell_A": [[0.0, 4.484, 0.0], [-13.149, 0.0, 0.0], [0.0, 0.0, 56.0]], "symbols": "P P P P P P P P P P P P P P P P P P P P P P P P P P P P P P P P P P P P P P P P P P P P P P P P P P P P P P P P P P P P P P P P P P P P P P P P P P P P P P P P Tl I Tl I Tl I Tl I Tl I Tl I Tl I Tl I Tl I Tl I Tl I Tl I Tl I Tl I", "substrate_atoms": 80, "positions_from_the_learned_potential_A": [[-8.23, 1.89, 6.69], [-9.87, 0.44, 6.69], [-8.23, 2.67, 8.78], [-9.87, 4.14, 8.78], [-9.86, 1.85, 12.0], [-8.22, 0.39, 12.0], [-9.86, 2.63, 14.11], [-8.22, 4.1, 14.11], [-8.22, 1.85, 17.33], [-9.86, 0.39, 17.33], [-8.22, 2.63, 19.44], [-9.86, 4.1, 19.44], [-9.86, 1.85, 22.66], [-8.22, 0.39, 22.66], [-9.86, 2.63, 24.77], [-8.22, 4.1, 24.77], [-8.21, 1.74, 27.97], [-9.85, 0.27, 27.96], [-8.21, 2.53, 30.06], [-9.85, 4.0, 30.07], [-4.94, 1.89, 6.69], [-6.58, 0.44, 6.69], [-4.94, 2.67, 8.78], [-6.58, 4.14, 8.78], [-6.57, 1.85, 12.0], [-4.93, 0.39, 12.0], [-6.57, 2.63, 14.11], [-4.93, 4.1, 14.11], [-4.93, 1.85, 17.33], [-6.57, 0.39, 17.33], [-4.93, 2.63, 19.44], [-6.57, 4.1, 19.44], [-6.57, 1.85, 22.66], [-4.93, 0.39, 22.66], [-6.57, 2.63, 24.77], [-4.93, 4.1, 24.77], [-4.91, 1.74, 27.97], [-6.56, 0.29, 27.95], [-4.92, 2.51, 30.07], [-6.55, 3.99, 30.04], [-1.65, 1.89, 6.69], [-3.3, 0.44, 6.69], [-1.65, 2.67, 8.78], [-3.3, 4.14, 8.78], [-3.29, 1.85, 12.0], [-1.64, 0.39, 12.0], [-3.29, 2.63, 14.11], [-1.64, 4.1, 14.11], [-1.64, 1.85, 17.33], [-3.29, 0.39, 17.33], [-1.64, 2.63, 19.44], [-3.29, 4.1, 19.44], [-3.29, 1.85, 22.66], [-1.64, 0.39, 22.66], [-3.29, 2.63, 24.77], [-1.64, 4.1, 24.77], [-1.63, 1.72, 27.98], [-3.27, 0.26, 27.98], [-1.64, 2.51, 30.08], [-3.28, 3.98, 30.08], [-11.51, 1.89, 6.69], [-0.01, 0.44, 6.69], [-11.51, 2.67, 8.78], [-0.01, 4.14, 8.78], [0.0, 1.85, 12.0], [-11.5, 0.39, 12.0], [0.0, 2.63, 14.11], [-11.5, 4.1, 14.11], [-11.5, 1.85, 17.33], [0.0, 0.39, 17.33], [-11.5, 2.63, 19.44], [0.0, 4.1, 19.44], [0.0, 1.85, 22.66], [-11.5, 0.39, 22.66], [0.0, 2.63, 24.77], [-11.5, 4.1, 24.77], [-11.49, 1.74, 27.97], [-13.13, 0.27, 27.98], [-11.48, 2.49, 30.07], [-13.13, 3.96, 30.07], [-0.54, 1.04, 49.25], [-4.05, 1.06, 49.31], [-4.23, 3.3, 46.72], [-0.85, 3.29, 46.71], [-0.4, 1.02, 44.0], [-3.79, 1.07, 43.99], [-4.2, 3.31, 41.37], [-0.82, 3.28, 41.37], [-0.4, 1.02, 38.75], [-3.79, 1.07, 38.75], [-4.19, 3.3, 36.07], [-0.85, 3.3, 36.02], [-0.49, 1.04, 33.23], [-4.0, 1.06, 33.54], [-7.11, 3.29, 49.25], [-10.62, 3.3, 49.31], [-10.8, 1.06, 46.72], [-7.43, 1.05, 46.71], [-6.97, 3.27, 44.0], [-10.36, 3.31, 43.99], [-10.78, 1.07, 41.37], [-7.4, 1.04, 41.37], [-6.97, 3.27, 38.75], [-10.36, 3.31, 38.75], [-10.87, 1.05, 36.07], [-7.48, 1.05, 36.09], [-7.05, 3.28, 33.47], [-10.62, 3.3, 33.51]], "relaxed_positions_A": [[-8.23, 1.89, 6.69], [-9.87, 0.44, 6.69], [-8.23, 2.67, 8.78], [-9.87, 4.14, 8.78], [-9.86, 1.85, 12.0], [-8.22, 0.39, 12.0], [-9.86, 2.63, 14.11], [-8.22, 4.1, 14.11], [-8.22, 1.85, 17.33], [-9.86, 0.39, 17.33], [-8.22, 2.63, 19.44], [-9.86, 4.1, 19.44], [-9.86, 1.85, 22.66], [-8.22, 0.39, 22.66], [-9.86, 2.63, 24.77], [-8.22, 4.1, 24.77], [-8.21, 1.76, 28.0], [-9.85, 0.28, 27.99], [-8.21, 2.54, 30.12], [-9.85, 4.01, 30.11], [-4.94, 1.89, 6.69], [-6.58, 0.44, 6.69], [-4.94, 2.67, 8.78], [-6.58, 4.14, 8.78], [-6.57, 1.85, 12.0], [-4.93, 0.39, 12.0], [-6.57, 2.63, 14.11], [-4.93, 4.1, 14.11], [-4.93, 1.85, 17.33], [-6.57, 0.39, 17.33], [-4.93, 2.63, 19.44], [-6.57, 4.1, 19.44], [-6.57, 1.85, 22.66], [-4.93, 0.39, 22.66], [-6.57, 2.63, 24.77], [-4.93, 4.1, 24.77], [-4.91, 1.76, 28.0], [-6.56, 0.3, 27.99], [-4.92, 2.52, 30.12], [-6.56, 4.0, 30.1], [-1.65, 1.89, 6.69], [-3.3, 0.44, 6.69], [-1.65, 2.67, 8.78], [-3.3, 4.14, 8.78], [-3.29, 1.85, 12.0], [-1.64, 0.39, 12.0], [-3.29, 2.63, 14.11], [-1.64, 4.1, 14.11], [-1.64, 1.85, 17.33], [-3.29, 0.39, 17.33], [-1.64, 2.63, 19.44], [-3.29, 4.1, 19.44], [-3.29, 1.85, 22.66], [-1.64, 0.39, 22.66], [-3.29, 2.63, 24.77], [-1.64, 4.1, 24.77], [-1.63, 1.74, 28.01], [-3.28, 0.27, 28.0], [-1.64, 2.52, 30.13], [-3.28, 4.0, 30.13], [-11.51, 1.89, 6.69], [-0.01, 0.44, 6.69], [-11.51, 2.67, 8.78], [-0.01, 4.14, 8.78], [0.0, 1.85, 12.0], [-11.5, 0.39, 12.0], [0.0, 2.63, 14.11], [-11.5, 4.1, 14.11], [-11.5, 1.85, 17.33], [0.0, 0.39, 17.33], [-11.5, 2.63, 19.44], [0.0, 4.1, 19.44], [0.0, 1.85, 22.66], [-11.5, 0.39, 22.66], [0.0, 2.63, 24.77], [-11.5, 4.1, 24.77], [-11.5, 1.76, 28.0], [-13.14, 0.28, 28.01], [-11.49, 2.51, 30.12], [-13.13, 3.98, 30.13], [-0.5, 1.05, 49.17], [-4.01, 1.06, 49.23], [-4.19, 3.3, 46.64], [-0.81, 3.29, 46.63], [-0.36, 1.03, 43.91], [-3.75, 1.07, 43.91], [-4.16, 3.32, 41.29], [-0.78, 3.28, 41.29], [-0.36, 1.03, 38.67], [-3.75, 1.07, 38.67], [-4.23, 3.31, 36.03], [-0.87, 3.31, 35.91], [-0.56, 1.08, 33.34], [-3.98, 1.07, 33.52], [-7.07, 3.29, 49.17], [-10.58, 3.3, 49.23], [-10.76, 1.06, 46.64], [-7.39, 1.05, 46.63], [-6.93, 3.27, 43.91], [-10.32, 3.31, 43.91], [-10.74, 1.07, 41.29], [-7.35, 1.04, 41.29], [-6.93, 3.27, 38.67], [-10.32, 3.31, 38.67], [-10.87, 1.06, 36.02], [-7.46, 1.03, 36.0], [-7.06, 3.27, 33.51], [-10.53, 3.3, 33.53]], "largest_force_eV_per_A": 0.035}, "notes_on_the_results": {"warnings": ["r²SCAN all but closes P's gap, so its edges are less sure.", "The comparison with measurements had no search of the whole zone, and took every spin–orbit shift from r²SCAN, so it doesn't test how the edges of TlI are found here."]}, "run_times": ["structure search with the learned potential PET-MAD and D3 (108 atoms): 146 s on 16 vCPUs (AMD EPYC).", "r²SCAN+rVV10 potentials and edges of a bulk crystal in our DFT code, 2 runs (4 atoms): 6 s each on 16 vCPUs (AMD EPYC).", "HSE06 band edges of a bulk crystal in our DFT code, 2 runs (4 atoms): 7 to 13 s each on 16 vCPUs (AMD EPYC).", "r²SCAN+rVV10 relaxation of a slab in our DFT code, 3 runs (28 to 108 atoms): 70 to 432 s each on 16 vCPUs (Intel Xeon).", "r²SCAN+rVV10 single point of a slab in our DFT code, 3 runs (28 to 108 atoms): 43 to 131 s each on 16 vCPUs (Intel Xeon).", "HSE06 band edges of P, at listed points and over the zone, in our DFT code (4 atoms): 12 s on 16 vCPUs (AMD EPYC).", "HSE06 band edges of TlI, at listed points and over the zone, in our DFT code (4 atoms): 14 s on 16 vCPUs (Intel Xeon).", "HSE06 band edges of TlI over the zone, without and with spin–orbit coupling, each started from r²SCAN, in our DFT code (4 atoms): 87 s on 16 vCPUs (Intel Xeon)."]}